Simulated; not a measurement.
{"fragment": "H", "formula": "H", "covered_by": "O*, about 7.6 a nm²", "face": "PtSi(011)", "about": "Part of a network of reactions for the thermal atomic layer deposition of PtSi on itself. The slab was cut from the crystal at rev-vdW-DF2's lattice (a = 5.657, b = 3.626, c = 5.967 Å), and is 8.2 Å thick, with its lowest 50% of atoms held and Si outermost. In rev-vdW-DF2 it had the lowest surface energy of 37 endings of 9 low-index faces that aren't polar, each in its smallest cell, at chemical potentials midway between those of the film's equilibria with its two neighbouring solids. In rev-vdW-DF2's tests of this slab with Cl, CO and an adatom, a finer k-mesh than the energies' moved an energy of adsorption by up to 0.02 eV (1.4%), and more held layers by 0.11 eV (9.7%), where the percentages are of those energies' mean size.", "method": "Plane-wave PAW DFT. rev-vdW-DF2 made the structures and vibrations, from starts that learned potentials proposed, and r²SCAN+rVV10, optB88-vdW and RPBE are single points on those structures. optB88-vdW is close kin to rev-vdW-DF2, so their agreement shows little. RPBE has no dispersion, so it binds large fragments too weakly, to the slab and to each other. A star marks what is adsorbed. Energies are electronic, with no zero-point energy unless they say so. PET-MAD ran with D3 dispersion.", "no_result": "In DFT no start left it on the surface with the layer and the slab whole, and with no bond to a spectator that would count here as another species. That doesn't show that it can't bind.", "run_times": ["a search for a fragment's layers with the learned potential PET-MAD (116 atoms): 3,905 s on 16 vCPUs (AMD EPYC).", "anneals by molecular dynamics, and relaxations with a learned potential, and not DFT (108 atoms): 130 s on one shared H100.", "relaxations with a learned potential, and not DFT, 2 runs (108 to 109 atoms): 1 s each on one shared H100.", "rev-vdW-DF2 relaxation of a slab, 4 runs (108 to 109 atoms): 210 to 365 s each on 16 vCPUs (AMD EPYC).", "rev-vdW-DF2 single point on a slab, with a search for lower electronic states, 3 runs (108 atoms): 111 to 446 s each on 16 vCPUs (AMD EPYC, Intel Xeon).", "a search for a fragment's poses with the learned potential PET-MAD (97 atoms): 71 s on 16 vCPUs (AMD EPYC).", "a search for a fragment's poses among spectators with the learned potential PET-MAD (109 atoms): 1,108 s on 16 vCPUs (Intel Xeon).", "r²SCAN+rVV10 single point on a slab, with a search for lower electronic states (108 atoms): 169 s on 16 vCPUs (AMD EPYC).", "optB88-vdW single point on a slab, with a search for lower electronic states (108 atoms): 127 s on 16 vCPUs (Intel Xeon).", "RPBE single point on a slab, with a search for lower electronic states (108 atoms): 72 s on 16 vCPUs (Intel Xeon)."]}